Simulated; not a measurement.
{"material": "Fm-3m Li₂S(110) on P-4m2 AlInAs₂(112) [zincblende (110)]", "family": "junctions of semiconductors and insulators", "design": {"substrate": "AlInAs2", "film": "Li2S", "fit": 1}, "method": "One abrupt interface between two stoichiometric slabs in vacuum, at 0 K, with the film strained to the substrate. Indices are on the axes of each space group's standard setting. Each crystal was relaxed beforehand in r²SCAN+rVV10 in VASP. The learned potential PET-MAD ranked its faces and endings, and with D3 chose the arrangement, and but for magnetic metals and some other magnets set the film's thinning and inner displacements and each slab's far face, which DFT holds as they are. r²SCAN+rVV10 in our DFT code (PAW, 480 eV, dipole correction) relaxed up to 6 Å on each side of the interface, and the same atoms of each slab alone, for up to three pairs of endings. The values are those of the pair with the highest work of separation less the cost of its two cuts, which is the potential's less what the bare slabs gain in DFT. Band edges are those of the unstrained bulk crystals in HSE06, plus any spin–orbit shift from r²SCAN in VASP, lined up by the atoms' potentials in each slab's middle, and followed to the interface along any field there.", "check_against_measurements": {"summary": "The valence offsets were compared with published measurements on 103 pairs, whatever face was measured, and the conduction offsets on 40, many of them derived from measured gaps. They were 0.91 and 0.93 eV off (root mean square). Half of the valence offsets were within 0.38 eV, but 19 missed by over 1 eV, and the worst by 3.9 eV. Sorted afterwards, those with a face that is said to be made neutral by a partly filled plane, or with a warning of a field, did no better than predicting no change, and those with a gap of over 6 eV were about 1.2 eV off. The work and the dipole are unchecked. About a fifth of the library was added after this comparison: most of its magnets, ordered alloys and semimetals, every crystal of over 24 atoms, and those with Pr, Nd or a noble gas.", "properties": {"valence offset": {"bar": "missed, with a mean error in a change of 0.92 eV, against a bar of 0.35 and 1.76 for predicting no change", "least_change_taken_as_resolved": "0.95 eV"}, "conduction offset": {"bar": "missed, with a mean error in a change of 0.70 eV, against a bar of 0.35 and 1.42 for predicting no change", "least_change_taken_as_resolved": "0.95 eV"}}}, "known_limit": "Our DFT code often warns that a k-mesh, which is shifted off Γ, lacks the crystal's symmetry. For 107 bulk crystals with that warning, the HSE06 gaps were within 0.1 eV of VASP's. Its effect on the slabs is untested.", "warnings": ["AlInAs₂ is a small ordered cell, which stands for a crystal whose mixed atoms are usually disordered. Its gap and band edges may differ from a random one's by a few tenths of an eV.", "Nothing tests how far the two crystals would react in time, or whether this interface could be grown. Other faces, endings or oxygen contents can give very different values."], "substrate": {"formula": "AlInAs2", "space_group": "P-4m2", "lattice_lengths_A": [4.14, 4.14, 5.898], "face": "(112)", "cells_in_the_ending": 1, "outer_planes_before_relaxing": "AlInAs₂, AlInAs₂ at 2.2 Å", "on_the_relaxed_bare_face": "each element's outermost atom lies at a depth of 0.0 Å for As, 0.7 Å for In and 0.8 Å for Al", "hse06_gap_eV": 1.4, "r2scan_rvv10_gap_without_spin_orbit_coupling_eV": 1.22, "spin_orbit_coupling_included": true, "bare_ionisation_energy_eV": 5.35, "bare_electron_affinity_eV": 3.95}, "film": {"formula": "Li2S", "space_group": "Fm-3m", "lattice_lengths_A": [5.66, 5.66, 5.66], "face": "(110)", "cells_in_the_ending": 1, "outer_planes_before_relaxing": "Li₂S, Li₂S at 2.0 Å", "on_the_relaxed_bare_face": "each element's outermost atom lies at a depth of 0.0 Å for S and 0.1 Å for Li", "note": "The lattice lengths are the unstrained crystal's, and the bare levels the strained film's.", "hse06_gap_eV": 4.32, "r2scan_rvv10_gap_without_spin_orbit_coupling_eV": 3.8, "spin_orbit_coupling_included": false, "bare_ionisation_energy_eV": 6.22, "bare_electron_affinity_eV": 1.9}, "fit": "2 cells of Li₂S(110) on 1 of AlInAs₂(112), with [001] along [1-10], in 48.7 Å² and 98 atoms; the film is strained by +3.8% and +3.4% in the plane and −1.4% along its normal", "values": {"valence_offset_eV": -2.21, "conduction_offset_eV": 0.71, "work_of_separation_J_per_m2": 1.18, "shortest_distance_across_A": 2.37, "interface_dipole_eV": -1.34, "alignment": "straddling (type I), with the lower conduction edge in AlInAs₂ and the higher valence edge in AlInAs₂"}, "standard_errors": {}, "definitions": {"valence_offset_eV": "The film's valence edge less the substrate's.", "conduction_offset_eV": "The film's conduction edge less the substrate's.", "work_of_separation_J_per_m2": "The energy to part the interface into two relaxed slabs, with the film still strained.", "shortest_distance_across_A": "The shortest distance between an atom of the substrate and one of the film.", "interface_dipole_eV": "How far joining raises the film's levels against the substrate's, from where a common vacuum level puts them."}, "search": ["the learned potential PET-MAD, with D3's dispersion, relaxed 32 placings, and has a work of separation of 1.27 J/m² for this one", "AlInAs₂ ends, before relaxing and in one cell of its face, in AlInAs₂, AlInAs₂ at 2.2 Å", "Li₂S ends, before relaxing and in one cell of its face, in Li₂S, Li₂S at 2.0 Å", "AlInAs₂'s indices are on its ordered cell's axes, and its (112) is the (110) face of its parent zincblende"], "other_endings": [], "bonding": "shortest distance across 2.37 Å (S–Al, the film's atom first); contacts within 1.17 times their covalent radii and 0.7 Å of both atoms' shortest: S–Al 2.1 per nm² at 2.37 Å, Li–As 8.2 per nm² at 2.51–2.57 Å, S–In 2.1 per nm² at 2.66 Å, Li–In 2.1 per nm² at 3.15 Å", "structure": {"cell_A": [[5.855, 0.0, 0.0], [0.0, 8.311, 0.0], [0.0, 0.0, 53.76]], "symbols": "As In Al As As In Al As As In Al As As In Al As As In Al As As In Al As As In Al As As In Al As As In Al As As In Al As As In Al As Li Li S Li Li S Li Li S Li Li S Li Li S Li Li S Li Li S Li Li S Li Li S Li Li S Li Li S Li Li S Li Li S Li Li S Li Li S Li Li S Li Li S Li Li S", "substrate_atoms": 44, "positions_from_the_learned_potential_A": [[4.31, 1.82, 7.46], [5.43, 4.05, 8.22], [5.42, 8.14, 8.27], [4.11, 6.2, 7.63], [1.46, 8.08, 9.78], [2.95, 1.93, 9.74], [2.93, 6.1, 9.79], [1.48, 4.1, 9.98], [4.37, 6.02, 11.82], [5.83, 8.2, 11.96], [5.84, 4.03, 11.96], [4.35, 2.05, 11.99], [1.46, 3.96, 13.92], [2.93, 6.12, 14.01], [2.93, 1.97, 14.01], [1.46, 8.29, 14.1], [4.39, 1.9, 16.0], [5.85, 4.06, 16.09], [0.0, 8.22, 16.09], [4.39, 6.23, 16.18], [1.46, 8.14, 18.07], [2.93, 2.0, 18.16], [2.93, 6.16, 18.16], [1.46, 4.17, 18.25], [4.39, 6.08, 20.15], [0.0, 8.25, 20.24], [5.85, 4.09, 20.24], [4.39, 2.11, 20.33], [1.46, 4.02, 22.23], [2.93, 6.19, 22.32], [2.93, 2.03, 22.32], [1.46, 0.04, 22.41], [4.39, 1.96, 24.29], [0.01, 4.13, 24.41], [5.85, 8.28, 24.39], [4.39, 6.29, 24.48], [1.49, 8.2, 26.36], [2.92, 2.08, 26.45], [2.94, 6.21, 26.48], [1.46, 4.25, 26.58], [4.22, 6.12, 28.55], [5.69, 8.28, 28.36], [5.74, 4.17, 28.49], [4.33, 2.18, 28.61], [2.29, 6.23, 46.23], [5.59, 6.24, 46.23], [1.01, 4.15, 46.3], [5.41, 4.15, 44.37], [2.47, 4.16, 44.38], [3.94, 6.23, 44.43], [2.47, 6.23, 42.42], [5.42, 6.23, 42.42], [1.02, 0.0, 42.39], [5.4, 8.31, 40.45], [2.49, 4.16, 40.45], [3.95, 6.23, 40.45], [2.47, 6.23, 38.48], [5.42, 6.23, 38.48], [1.02, 4.16, 38.48], [5.4, 4.16, 36.51], [2.49, 0.0, 36.51], [3.95, 6.23, 36.51], [2.46, 6.23, 34.56], [5.42, 6.23, 34.56], [1.02, 4.16, 34.52], [5.35, 4.16, 32.6], [2.51, 4.16, 32.58], [3.93, 6.23, 32.59], [2.53, 6.25, 30.48], [5.49, 6.25, 30.75], [0.99, 4.17, 30.58], [2.29, 2.08, 46.23], [5.59, 2.08, 46.23], [1.01, 8.31, 46.3], [5.41, 8.31, 44.37], [2.47, 0.0, 44.38], [3.94, 2.08, 44.43], [2.47, 2.08, 42.42], [5.42, 2.08, 42.42], [1.02, 4.16, 42.39], [5.4, 4.16, 40.45], [2.49, 0.0, 40.45], [3.95, 2.08, 40.45], [2.47, 2.08, 38.48], [5.42, 2.08, 38.48], [1.02, 0.0, 38.48], [5.4, 8.31, 36.51], [2.49, 4.16, 36.51], [3.95, 2.08, 36.51], [2.46, 2.08, 34.56], [5.42, 2.08, 34.56], [1.02, 8.31, 34.55], [5.37, 8.3, 32.63], [2.53, 8.31, 32.62], [3.93, 2.08, 32.6], [2.56, 2.05, 30.47], [5.53, 2.05, 30.79], [1.05, 8.3, 30.7]], "relaxed_positions_A": [[4.31, 1.82, 7.46], [5.43, 4.05, 8.22], [5.42, 8.14, 8.27], [4.11, 6.2, 7.63], [1.46, 8.08, 9.78], [2.95, 1.93, 9.74], [2.93, 6.1, 9.79], [1.48, 4.1, 9.98], [4.37, 6.02, 11.82], [5.83, 8.2, 11.96], [5.84, 4.03, 11.96], [4.35, 2.05, 11.99], [1.46, 3.96, 13.92], [2.93, 6.12, 14.01], [2.93, 1.97, 14.01], [1.46, 8.29, 14.1], [4.39, 1.9, 16.0], [5.85, 4.06, 16.09], [0.0, 8.22, 16.09], [4.39, 6.23, 16.18], [1.46, 8.14, 18.07], [2.93, 2.0, 18.16], [2.93, 6.16, 18.16], [1.46, 4.17, 18.25], [4.39, 6.08, 20.15], [0.0, 8.25, 20.24], [5.85, 4.09, 20.24], [4.39, 2.11, 20.33], [1.46, 4.02, 22.23], [2.93, 6.19, 22.32], [2.93, 2.03, 22.32], [1.46, 0.04, 22.41], [4.4, 1.95, 24.3], [0.0, 4.12, 24.4], [5.86, 8.27, 24.39], [4.4, 6.29, 24.48], [1.49, 8.19, 26.37], [2.91, 2.07, 26.44], [2.95, 6.2, 26.47], [1.46, 4.24, 26.57], [4.22, 6.1, 28.56], [5.67, 8.28, 28.36], [5.76, 4.17, 28.48], [4.33, 2.19, 28.61], [2.29, 6.23, 46.29], [5.58, 6.23, 46.29], [1.01, 4.15, 46.36], [5.4, 4.15, 44.43], [2.46, 4.15, 44.43], [3.94, 6.23, 44.48], [2.46, 6.23, 42.47], [5.42, 6.23, 42.47], [1.01, -0.0, 42.45], [5.39, 8.31, 40.51], [2.49, 4.15, 40.51], [3.94, 6.23, 40.51], [2.47, 6.23, 38.53], [5.41, 6.23, 38.54], [1.01, 4.15, 38.53], [5.39, 4.15, 36.56], [2.49, -0.0, 36.56], [3.94, 6.23, 36.56], [2.46, 6.23, 34.58], [5.42, 6.23, 34.58], [1.01, 4.15, 34.56], [5.35, 4.16, 32.61], [2.51, 4.15, 32.57], [3.93, 6.23, 32.62], [2.52, 6.25, 30.48], [5.49, 6.26, 30.76], [0.99, 4.17, 30.59], [2.29, 2.08, 46.29], [5.58, 2.08, 46.29], [1.01, 8.31, 46.36], [5.4, 8.31, 44.43], [2.46, -0.0, 44.43], [3.94, 2.08, 44.48], [2.46, 2.08, 42.47], [5.42, 2.08, 42.47], [1.01, 4.15, 42.45], [5.39, 4.15, 40.51], [2.49, -0.0, 40.51], [3.94, 2.08, 40.51], [2.47, 2.08, 38.53], [5.41, 2.08, 38.54], [1.01, -0.0, 38.53], [5.39, 8.31, 36.56], [2.49, 4.15, 36.56], [3.94, 2.08, 36.56], [2.46, 2.08, 34.58], [5.42, 2.08, 34.58], [1.01, 8.31, 34.59], [5.38, 8.3, 32.64], [2.52, 8.31, 32.62], [3.93, 2.08, 32.62], [2.56, 2.04, 30.46], [5.54, 2.05, 30.8], [1.05, 8.3, 30.71]], "largest_force_eV_per_A": 0.037}, "run_times": ["structure search with the learned potential PET-MAD and D3 (98 atoms): 192 s on 16 vCPUs (AMD EPYC).", "r²SCAN+rVV10 potentials and edges of a bulk crystal in our DFT code, 2 runs (3 to 4 atoms): 4 to 6 s each on 16 vCPUs (AMD EPYC).", "HSE06 band edges of a bulk crystal in our DFT code, 2 runs (3 to 4 atoms): 5 to 7 s each on 16 vCPUs (AMD EPYC).", "r²SCAN+rVV10 relaxation of a slab in our DFT code, 3 runs (44 to 98 atoms): 22 to 132 s each on 16 vCPUs (AMD EPYC).", "r²SCAN+rVV10 single point of a slab in our DFT code, 3 runs (44 to 98 atoms): 20 to 138 s each on 16 vCPUs (AMD EPYC)."]}